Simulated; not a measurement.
{"formula": "Ba2CuGaS4", "space_group": "P2_1/m", "property": "orbital make-up of the electronic states", "method": {"name": "r²SCAN, with Löwdin's projections of the states", "program": "our DFT code", "known_error": "In our tests on 61 crystals, our DFT code and VASP agreed within 0.05 eV on a centre and 1 point on a share nine times in ten, but another choice of orbitals often changes a share by 10 to 60% of itself, and typically moves a centre by 0.1 eV, or by 0.3 for an early metal's d and 0.7 for a metal's p."}, "notes": ["Our DFT code projects the states on free atoms' orbitals, made orthogonal by Löwdin's method, and our own script averages over energy, so counts and shares are approximate.", "A shell's centre is the mean energy of the middle 80% of its filled states, over all its element's atoms, and its marks are the means around their 10% and 90% points. Its count includes its share of the bonds, so a formally empty shell has one too.", "Energies are from the valence-band top, and states are counted down to −12 eV, or −17 for Ba 5p, Ga 4s, Ga 4p and S 3p. A shell may have gaps between its marks, so its centre is a mean and needn't be a level. Weight in a distant band can pull a mark far out, and the centre too.", "The shares of the highest filled and the lowest empty state are means over any states that are degenerate with them. Those within 0.3 eV can differ, since a flatter band nearby can outweigh that state.", "The rest of the states lies in shells that aren't named, such as most elements' outer s, or in no orbital, as between the atoms. Most metals' empty p shells aren't projected on, so their neighbours' counts and shares take in part of that weight.", "The empty d shell of Ba is projected on for the shares, and not for the counts.", "The d shell of Ba is wide enough to take in part of the neighbours' states, so its weight in the filled states can be too high.", "These states are calculated without spin–orbit coupling, which would split Ba 5p.", "The remaining notes are on the crystal's structure and ground state.", "r²SCAN puts Cu's and Ag's filled d levels too high, so such a compound's gap is typically 0.6 to 1.1 eV too narrow, and can close."], "structure": {"cell": {"a": 7.243, "b": 6.963, "c": 8.046, "beta": 106.23}, "sites": [["Ba", "2e", 0.2429, 0.25, 0.4377], ["Ba", "2e", 0.2555, 0.25, 0.9369], ["Cu", "2e", 0.737, 0.25, 0.3087], ["Ga", "2e", 0.7129, 0.25, 0.8024], ["S", "2e", 0.891, 0.25, 0.0917], ["S", "2e", 0.8915, 0.25, 0.6032], ["S", "4f", 0.4933, 0.003, 0.2513]], "relaxed_in": "r²SCAN", "starting_structure": "a guess, made by putting other elements into another crystal's structure, and relaxing or resizing it with learned potentials"}, "values": {"filled_shells": {"Ba 5p": {"electrons_per_atom": 6.0, "centre_eV": -12.63, "lower_mark_eV": -13.5, "upper_mark_eV": -11.7}, "Cu 3d": {"electrons_per_atom": 9.8, "centre_eV": -1.35, "lower_mark_eV": -3.0, "upper_mark_eV": -0.4}, "Ga 4s": {"electrons_per_atom": 1.0, "centre_eV": -8.21, "lower_mark_eV": -13.9, "upper_mark_eV": -4.2}, "Ga 4p": {"electrons_per_atom": 1.8, "centre_eV": null, "lower_mark_eV": null, "upper_mark_eV": -2.3}, "S 3p": {"electrons_per_atom": 5.1, "centre_eV": -2.56, "lower_mark_eV": -4.9, "upper_mark_eV": -0.7}}, "shares_within_0.3_eV_of_the_valence_band_top_percent": {"S 3p": 47, "Cu 3d": 46, "Ba 5d": 2, "Ga 4p": 1, "the rest": 3}, "shares_within_0.3_eV_of_the_conduction_band_bottom_percent": {"Ba 5d": 73, "Ga 4p": 8, "S 3p": 6, "Cu 3d": 2, "Ga 4s": 1, "the rest": 10}, "shares_of_the_highest_filled_state_percent": {"S 3p": 59, "Cu 3d": 36, "Ba 5d": 1, "Ga 4p": 1, "the rest": 2}, "shares_of_the_lowest_empty_state_percent": {"Ba 5d": 80, "Ga 4p": 8, "S 3p": 3, "Cu 3d": 2, "the rest": 7}}, "ground_state": {"method": "r²SCAN", "program": "our DFT code", "energy_above_hull_meV_per_atom": 7, "magnetic_order": "none"}, "notes_on_the_results": {"notes": ["Part of Ga 4p lies far down, among the s bands, which pull its lower mark down to −13.3 eV, and can pull its centre too, which comes out at −6.80 eV, so neither is given as a value.", "The highest energy at which Ba 5p holds most of the states is −12.21 eV, with no empty range between that and the next filled states."]}, "run_times": {"this_property": ["Our DFT code, r²SCAN single point with density of states, 2 runs (16 atoms, 4×4×4 k-mesh, 448-point k-mesh for the density of states): 37 to 42 s each on 16 vCPUs (AMD EPYC).", "Of these, the runs added for the analysis of the shells (methods run: r²SCAN) used 9.9 vCPU-minutes.", "Of these, the runs added for the analysis of the band edges (methods run: r²SCAN) used 11 vCPU-minutes.", "A calculation may also rest on runs that weren't added for it."]}}